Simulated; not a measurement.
{"series": "Vacancies, alone or with a guest, diffusing along the coincidence interface of Si-terminated CoSi2(111) with two sheets of graphene", "what_changes": "the moving element", "about": "These values are gathered from the members' own records, and the series may have further members that aren't given here. A pair of members is compared in the methods that have both. The methods disagree on it if two put it in opposite orders, each by more than any stated margin, and it's otherwise too close to tell if one is within that margin. Signs are counted likewise. A percentage is null where the mean size is within the margin. Agreement between methods doesn't show that they're right.", "quantities": [{"quantity": "migration barrier in the easiest direction, in eV", "methods_and_checks": ["r²SCAN+rVV10 forms and saddles in the DFT code, from a learned potential's search, with the other methods as single points on those structures, scaled to their own lattices. They're at 0 K, with one defect in a small periodic cell. Each migration barrier counts from the lowest state in its own cell, so an interface that binds the mover can have a higher one than the crystal and still carry more. A migration barrier leaves out the cost of forming the defect. Antisites weren't sought beside a guest, while one of the host's own defects stands for any small group that was found with that atom less or more. Guests weren't tried inside the liner or cap. This sort missed its lab check, of activation energies along wires' interfaces. Differences between liners or caps were off by 0.39 eV, or 128% of their measured size. Real liners and caps are often amorphous, and ours are crystals. "], "members": [{"member": "the Si vacancy", "note": "For the Si vacancy, at the interface: in RPBE+D4, the program warns that its dispersion energy at its highest point along [-101] may not compare with other structures'.", "r²SCAN+rVV10": 1.46, "rev-vdW-DF2": 1.22, "RPBE+D4": 1.41}, {"member": "S in place of Co, with one Co vacancy", "note": "At the interface its lowest form is S on Si, Si on Co and an empty site of Co, which in r²SCAN+rVV10 is 0.37 eV under the lowest listed one with no antisite. For S in place of Co, with one Co vacancy, at the interface: its lowest form has an atom on another element's site, and might come apart. Such forms weren't sought systematically, so other cells may have one that was missed. In r²SCAN+rVV10, at the relaxations' settings, it lies 0.34 eV under the lowest relaxed form with none, from which its barriers would be that much lower. For S in place of Co, with one Co vacancy, at the interface: its route along [-101] passes a form with an atom on another element's site, and such routes weren't sought systematically. For S in place of Co, with one Co vacancy, at the interface: in RPBE+D4, the program warns that its dispersion energy at its highest point along [-101] may not compare with other structures'. At the interface a lone Co vacancy's lowest route passes through antisites in r²SCAN+rVV10. Those weren't sought systematically beside the guest, so the guest's barrier may be too high, and its values don't compare with that vacancy's.", "r²SCAN+rVV10": 2.31, "rev-vdW-DF2": 2.02, "RPBE+D4": 2.28}, {"member": "S in place of Si, with one Si vacancy", "r²SCAN+rVV10": 1.49, "rev-vdW-DF2": 1.38, "RPBE+D4": 1.46}, {"member": "Cl in place of Co, with one Co vacancy", "note": "At the interface its lowest form is Si on Co and an empty site of Co. For Cl in place of Co, with one Co vacancy, at the interface: its lowest form has an atom on another element's site, and might come apart. Such forms weren't sought systematically, so other cells may have one that was missed. In r²SCAN+rVV10, at the relaxations' settings, it lies 0.60 eV under the lowest relaxed form with none, from which its barriers would be that much lower. The relaxed hops of its routes don't pass that form, so its barriers assume equilibrium between the forms, and leaving it may take more. For Cl in place of Co, with one Co vacancy, at the interface: its route along [-101] passes a form with an atom on another element's site, and such routes weren't sought systematically. For Cl in place of Co, with one Co vacancy, at the interface: the final single point at its highest point along [-101] is magnetic, which lowers it by 0.08 eV in r²SCAN+rVV10, and it wasn't relaxed in that state. At the interface a lone Co vacancy's lowest route passes through antisites in r²SCAN+rVV10. Those weren't sought systematically beside the guest, so the guest's barrier may be too high, and its values don't compare with that vacancy's.", "r²SCAN+rVV10": 2.47, "rev-vdW-DF2": 2.2, "RPBE+D4": 2.22}, {"member": "the Co vacancy", "note": "For the Co vacancy, at the interface: in RPBE+D4, the program warns that its dispersion energy at its highest point along [-101] may not compare with other structures'. For the Co vacancy, at the interface: the final single point at its highest point along [-101] may be in another electronic state than the one that was relaxed, or differ by its mesh. Its largest force is 0.56 eV/Å.", "r²SCAN+rVV10": 1.8, "rev-vdW-DF2": 1.65, "RPBE+D4": 1.67}], "agreement": {"margin": 0.05, "all methods": {"on_each_member's_sign": {"agree": 5, "disagree": 0}, "on_each_pair's_order": {"agree": 8, "disagree": 1, "too_close_to_tell": 1}}, "rev-vdW-DF2 against r²SCAN+rVV10": {"on_each_member's_sign": {"agree": 5, "disagree": 0}, "on_each_pair's_order": {"agree": 9, "disagree": 0, "too_close_to_tell": 1}, "mean_difference": -0.212, "mean_absolute_difference_as_percent_of_the_mean_size": 11.1, "mean_absolute_difference_in_changes_between_members_as_percent_of_their_mean_size": 16.9}, "RPBE+D4 against r²SCAN+rVV10": {"on_each_member's_sign": {"agree": 5, "disagree": 0}, "on_each_pair's_order": {"agree": 8, "disagree": 1, "too_close_to_tell": 1}, "mean_difference": -0.098, "mean_absolute_difference_as_percent_of_the_mean_size": 5.1, "mean_absolute_difference_in_changes_between_members_as_percent_of_their_mean_size": 19.0}}}, {"quantity": "segregation energy of the lowest state, in eV (negative where it's bound)", "methods_and_checks": [{"for": ["the Si vacancy", "S in place of Co, with one Co vacancy", "Cl in place of Co, with one Co vacancy"], "about": "r²SCAN+rVV10 forms and saddles in the DFT code, from a learned potential's search, with the other methods as single points on those structures, scaled to their own lattices. They're at 0 K, with one defect in a small periodic cell. Each migration barrier counts from the lowest state in its own cell, so an interface that binds the mover can have a higher one than the crystal and still carry more. A migration barrier leaves out the cost of forming the defect. Antisites weren't sought beside a guest, while one of the host's own defects stands for any small group that was found with that atom less or more. Guests weren't tried inside the liner or cap. This sort missed its lab check, of activation energies along wires' interfaces. Differences between liners or caps were off by 0.39 eV, or 128% of their measured size. Real liners and caps are often amorphous, and ours are crystals. The perfect crystal's energy, from which a segregation energy counts, is corrected to a cell of 324 sites, by r²SCAN's change there, in every method. "}, {"for": ["S in place of Si, with one Si vacancy", "the Co vacancy"], "about": "r²SCAN+rVV10 forms and saddles in the DFT code, from a learned potential's search, with the other methods as single points on those structures, scaled to their own lattices. They're at 0 K, with one defect in a small periodic cell. Each migration barrier counts from the lowest state in its own cell, so an interface that binds the mover can have a higher one than the crystal and still carry more. A migration barrier leaves out the cost of forming the defect. Antisites weren't sought beside a guest, while one of the host's own defects stands for any small group that was found with that atom less or more. Guests weren't tried inside the liner or cap. This sort missed its lab check, of activation energies along wires' interfaces. Differences between liners or caps were off by 0.39 eV, or 128% of their measured size. Real liners and caps are often amorphous, and ours are crystals. "}], "members": [{"member": "the Si vacancy", "note": "For the Si vacancy, at the interface: in RPBE+D4, the program warns that its dispersion energy at its highest point along [-101] may not compare with other structures'.", "r²SCAN+rVV10": -0.8, "rev-vdW-DF2": -0.58, "RPBE+D4": -1.01}, {"member": "S in place of Co, with one Co vacancy", "note": "At the interface its lowest form is S on Si, Si on Co and an empty site of Co, which in r²SCAN+rVV10 is 0.37 eV under the lowest listed one with no antisite. For S in place of Co, with one Co vacancy, at the interface: its lowest form has an atom on another element's site, and might come apart. Such forms weren't sought systematically, so other cells may have one that was missed. In r²SCAN+rVV10, at the relaxations' settings, it lies 0.34 eV under the lowest relaxed form with none, from which its barriers would be that much lower. For S in place of Co, with one Co vacancy, at the interface: its route along [-101] passes a form with an atom on another element's site, and such routes weren't sought systematically. For S in place of Co, with one Co vacancy, at the interface: in RPBE+D4, the program warns that its dispersion energy at its highest point along [-101] may not compare with other structures'. For S in place of Co, with one Co vacancy, in the perfect crystal: its route in any direction passes a form with an atom on another element's site, and such routes weren't sought systematically. At the interface a lone Co vacancy's lowest route passes through antisites in r²SCAN+rVV10. Those weren't sought systematically beside the guest, so the guest's barrier may be too high, and its values don't compare with that vacancy's.", "r²SCAN+rVV10": -2.39, "rev-vdW-DF2": -2.02, "RPBE+D4": -2.57}, {"member": "S in place of Si, with one Si vacancy", "r²SCAN+rVV10": -2.19, "rev-vdW-DF2": -1.9, "RPBE+D4": -2.48}, {"member": "Cl in place of Co, with one Co vacancy", "note": "At the interface its lowest form is Si on Co and an empty site of Co. For Cl in place of Co, with one Co vacancy, at the interface: its lowest form has an atom on another element's site, and might come apart. Such forms weren't sought systematically, so other cells may have one that was missed. In r²SCAN+rVV10, at the relaxations' settings, it lies 0.60 eV under the lowest relaxed form with none, from which its barriers would be that much lower. The relaxed hops of its routes don't pass that form, so its barriers assume equilibrium between the forms, and leaving it may take more. For Cl in place of Co, with one Co vacancy, at the interface: its route along [-101] passes a form with an atom on another element's site, and such routes weren't sought systematically. For Cl in place of Co, with one Co vacancy, at the interface: the final single point at its highest point along [-101] is magnetic, which lowers it by 0.08 eV in r²SCAN+rVV10, and it wasn't relaxed in that state. For Cl in place of Co, with one Co vacancy, in the perfect crystal: its route in any direction passes a form with an atom on another element's site, and such routes weren't sought systematically. For Cl in place of Co, with one Co vacancy, in the perfect crystal: in RPBE+D4, the program warns that its dispersion energy at its highest point in any direction may not compare with other structures'. At the interface a lone Co vacancy's lowest route passes through antisites in r²SCAN+rVV10. Those weren't sought systematically beside the guest, so the guest's barrier may be too high, and its values don't compare with that vacancy's.", "r²SCAN+rVV10": -3.77, "rev-vdW-DF2": -3.28, "RPBE+D4": -4.06}, {"member": "the Co vacancy", "note": "For the Co vacancy, at the interface: in RPBE+D4, the program warns that its dispersion energy at its highest point along [-101] may not compare with other structures'. For the Co vacancy, at the interface: the final single point at its highest point along [-101] may be in another electronic state than the one that was relaxed, or differ by its mesh. Its largest force is 0.56 eV/Å. For the Co vacancy, in the perfect crystal: in RPBE+D4, the program warns that its dispersion energy at its highest point in any direction may not compare with other structures'.", "r²SCAN+rVV10": -0.38, "rev-vdW-DF2": -0.27, "RPBE+D4": -0.35}], "agreement": {"margin": 0.05, "all methods": {"on_each_member's_sign": {"agree": 5, "disagree": 0}, "on_each_pair's_order": {"agree": 10, "disagree": 0}}, "rev-vdW-DF2 against r²SCAN+rVV10": {"on_each_member's_sign": {"agree": 5, "disagree": 0}, "on_each_pair's_order": {"agree": 10, "disagree": 0}, "mean_difference": 0.296, "mean_absolute_difference_as_percent_of_the_mean_size": 15.5, "mean_absolute_difference_in_changes_between_members_as_percent_of_their_mean_size": 10.9}, "RPBE+D4 against r²SCAN+rVV10": {"on_each_member's_sign": {"agree": 5, "disagree": 0}, "on_each_pair's_order": {"agree": 10, "disagree": 0}, "mean_difference": -0.188, "mean_absolute_difference_as_percent_of_the_mean_size": 10.5, "mean_absolute_difference_in_changes_between_members_as_percent_of_their_mean_size": 9.0}}}, {"quantity": "migration barrier in the easiest direction less the perfect crystal's, in eV", "methods_and_checks": ["r²SCAN+rVV10 forms and saddles in the DFT code, from a learned potential's search, with the other methods as single points on those structures, scaled to their own lattices. They're at 0 K, with one defect in a small periodic cell. Each migration barrier counts from the lowest state in its own cell, so an interface that binds the mover can have a higher one than the crystal and still carry more. A migration barrier leaves out the cost of forming the defect. Antisites weren't sought beside a guest, while one of the host's own defects stands for any small group that was found with that atom less or more. Guests weren't tried inside the liner or cap. This sort missed its lab check, of activation energies along wires' interfaces. Differences between liners or caps were off by 0.39 eV, or 128% of their measured size. Real liners and caps are often amorphous, and ours are crystals. "], "members": [{"member": "the Si vacancy", "note": "For the Si vacancy, at the interface: in RPBE+D4, the program warns that its dispersion energy at its highest point along [-101] may not compare with other structures'.", "r²SCAN+rVV10": -0.47, "rev-vdW-DF2": -0.4, "RPBE+D4": -0.45}, {"member": "S in place of Co, with one Co vacancy", "note": "At the interface its lowest form is S on Si, Si on Co and an empty site of Co, which in r²SCAN+rVV10 is 0.37 eV under the lowest listed one with no antisite. For S in place of Co, with one Co vacancy, at the interface: its lowest form has an atom on another element's site, and might come apart. Such forms weren't sought systematically, so other cells may have one that was missed. In r²SCAN+rVV10, at the relaxations' settings, it lies 0.34 eV under the lowest relaxed form with none, from which its barriers would be that much lower. For S in place of Co, with one Co vacancy, at the interface: its route along [-101] passes a form with an atom on another element's site, and such routes weren't sought systematically. For S in place of Co, with one Co vacancy, at the interface: in RPBE+D4, the program warns that its dispersion energy at its highest point along [-101] may not compare with other structures'. For S in place of Co, with one Co vacancy, in the perfect crystal: its route in any direction passes a form with an atom on another element's site, and such routes weren't sought systematically. At the interface a lone Co vacancy's lowest route passes through antisites in r²SCAN+rVV10. Those weren't sought systematically beside the guest, so the guest's barrier may be too high, and its values don't compare with that vacancy's.", "r²SCAN+rVV10": -0.12, "rev-vdW-DF2": -0.21, "RPBE+D4": -0.15}, {"member": "S in place of Si, with one Si vacancy", "r²SCAN+rVV10": -0.61, "rev-vdW-DF2": -0.33, "RPBE+D4": -0.5}, {"member": "Cl in place of Co, with one Co vacancy", "note": "At the interface its lowest form is Si on Co and an empty site of Co. For Cl in place of Co, with one Co vacancy, at the interface: its lowest form has an atom on another element's site, and might come apart. Such forms weren't sought systematically, so other cells may have one that was missed. In r²SCAN+rVV10, at the relaxations' settings, it lies 0.60 eV under the lowest relaxed form with none, from which its barriers would be that much lower. The relaxed hops of its routes don't pass that form, so its barriers assume equilibrium between the forms, and leaving it may take more. For Cl in place of Co, with one Co vacancy, at the interface: its route along [-101] passes a form with an atom on another element's site, and such routes weren't sought systematically. For Cl in place of Co, with one Co vacancy, at the interface: the final single point at its highest point along [-101] is magnetic, which lowers it by 0.08 eV in r²SCAN+rVV10, and it wasn't relaxed in that state. For Cl in place of Co, with one Co vacancy, in the perfect crystal: its route in any direction passes a form with an atom on another element's site, and such routes weren't sought systematically. For Cl in place of Co, with one Co vacancy, in the perfect crystal: in RPBE+D4, the program warns that its dispersion energy at its highest point in any direction may not compare with other structures'. At the interface a lone Co vacancy's lowest route passes through antisites in r²SCAN+rVV10. Those weren't sought systematically beside the guest, so the guest's barrier may be too high, and its values don't compare with that vacancy's.", "r²SCAN+rVV10": -0.28, "rev-vdW-DF2": -0.21, "RPBE+D4": -0.54}, {"member": "the Co vacancy", "note": "For the Co vacancy, at the interface: in RPBE+D4, the program warns that its dispersion energy at its highest point along [-101] may not compare with other structures'. For the Co vacancy, at the interface: the final single point at its highest point along [-101] may be in another electronic state than the one that was relaxed, or differ by its mesh. Its largest force is 0.56 eV/Å. For the Co vacancy, in the perfect crystal: in RPBE+D4, the program warns that its dispersion energy at its highest point in any direction may not compare with other structures'.", "r²SCAN+rVV10": -0.86, "rev-vdW-DF2": -0.75, "RPBE+D4": -1.13}], "agreement": {"margin": 0.05, "all methods": {"on_each_member's_sign": {"agree": 5, "disagree": 0}, "on_each_pair's_order": {"agree": 6, "disagree": 2, "too_close_to_tell": 2}}, "rev-vdW-DF2 against r²SCAN+rVV10": {"on_each_member's_sign": {"agree": 5, "disagree": 0}, "on_each_pair's_order": {"agree": 8, "disagree": 1, "too_close_to_tell": 1}, "mean_difference": 0.088, "mean_absolute_difference_as_percent_of_the_mean_size": 26.5, "mean_absolute_difference_in_changes_between_members_as_percent_of_their_mean_size": 43.1}, "RPBE+D4 against r²SCAN+rVV10": {"on_each_member's_sign": {"agree": 5, "disagree": 0}, "on_each_pair's_order": {"agree": 7, "disagree": 1, "too_close_to_tell": 2}, "mean_difference": -0.086, "mean_absolute_difference_as_percent_of_the_mean_size": 29.5, "mean_absolute_difference_in_changes_between_members_as_percent_of_their_mean_size": 57.5}}}, {"quantity": "activation energy of that mover's dilute flux in the easiest direction less the perfect crystal's, in eV (with the segregation energy counted)", "methods_and_checks": [{"for": ["the Si vacancy", "S in place of Co, with one Co vacancy", "Cl in place of Co, with one Co vacancy"], "about": "r²SCAN+rVV10 forms and saddles in the DFT code, from a learned potential's search, with the other methods as single points on those structures, scaled to their own lattices. They're at 0 K, with one defect in a small periodic cell. Each migration barrier counts from the lowest state in its own cell, so an interface that binds the mover can have a higher one than the crystal and still carry more. A migration barrier leaves out the cost of forming the defect. Antisites weren't sought beside a guest, while one of the host's own defects stands for any small group that was found with that atom less or more. Guests weren't tried inside the liner or cap. This sort missed its lab check, of activation energies along wires' interfaces. Differences between liners or caps were off by 0.39 eV, or 128% of their measured size. Real liners and caps are often amorphous, and ours are crystals. The perfect crystal's energy, from which a segregation energy counts, is corrected to a cell of 324 sites, by r²SCAN's change there, in every method. "}, {"for": ["S in place of Si, with one Si vacancy", "the Co vacancy"], "about": "r²SCAN+rVV10 forms and saddles in the DFT code, from a learned potential's search, with the other methods as single points on those structures, scaled to their own lattices. They're at 0 K, with one defect in a small periodic cell. Each migration barrier counts from the lowest state in its own cell, so an interface that binds the mover can have a higher one than the crystal and still carry more. A migration barrier leaves out the cost of forming the defect. Antisites weren't sought beside a guest, while one of the host's own defects stands for any small group that was found with that atom less or more. Guests weren't tried inside the liner or cap. This sort missed its lab check, of activation energies along wires' interfaces. Differences between liners or caps were off by 0.39 eV, or 128% of their measured size. Real liners and caps are often amorphous, and ours are crystals. "}], "members": [{"member": "the Si vacancy", "note": "For the Si vacancy, at the interface: in RPBE+D4, the program warns that its dispersion energy at its highest point along [-101] may not compare with other structures'.", "r²SCAN+rVV10": -1.27, "rev-vdW-DF2": -0.98, "RPBE+D4": -1.47}, {"member": "S in place of Co, with one Co vacancy", "note": "At the interface its lowest form is S on Si, Si on Co and an empty site of Co, which in r²SCAN+rVV10 is 0.37 eV under the lowest listed one with no antisite. For S in place of Co, with one Co vacancy, at the interface: its lowest form has an atom on another element's site, and might come apart. Such forms weren't sought systematically, so other cells may have one that was missed. In r²SCAN+rVV10, at the relaxations' settings, it lies 0.34 eV under the lowest relaxed form with none, from which its barriers would be that much lower. For S in place of Co, with one Co vacancy, at the interface: its route along [-101] passes a form with an atom on another element's site, and such routes weren't sought systematically. For S in place of Co, with one Co vacancy, at the interface: in RPBE+D4, the program warns that its dispersion energy at its highest point along [-101] may not compare with other structures'. For S in place of Co, with one Co vacancy, in the perfect crystal: its route in any direction passes a form with an atom on another element's site, and such routes weren't sought systematically. At the interface a lone Co vacancy's lowest route passes through antisites in r²SCAN+rVV10. Those weren't sought systematically beside the guest, so the guest's barrier may be too high, and its values don't compare with that vacancy's.", "r²SCAN+rVV10": -2.51, "rev-vdW-DF2": -2.24, "RPBE+D4": -2.72}, {"member": "S in place of Si, with one Si vacancy", "r²SCAN+rVV10": -2.8, "rev-vdW-DF2": -2.23, "RPBE+D4": -2.98}, {"member": "Cl in place of Co, with one Co vacancy", "note": "At the interface its lowest form is Si on Co and an empty site of Co. For Cl in place of Co, with one Co vacancy, at the interface: its lowest form has an atom on another element's site, and might come apart. Such forms weren't sought systematically, so other cells may have one that was missed. In r²SCAN+rVV10, at the relaxations' settings, it lies 0.60 eV under the lowest relaxed form with none, from which its barriers would be that much lower. The relaxed hops of its routes don't pass that form, so its barriers assume equilibrium between the forms, and leaving it may take more. For Cl in place of Co, with one Co vacancy, at the interface: its route along [-101] passes a form with an atom on another element's site, and such routes weren't sought systematically. For Cl in place of Co, with one Co vacancy, at the interface: the final single point at its highest point along [-101] is magnetic, which lowers it by 0.08 eV in r²SCAN+rVV10, and it wasn't relaxed in that state. For Cl in place of Co, with one Co vacancy, in the perfect crystal: its route in any direction passes a form with an atom on another element's site, and such routes weren't sought systematically. For Cl in place of Co, with one Co vacancy, in the perfect crystal: in RPBE+D4, the program warns that its dispersion energy at its highest point in any direction may not compare with other structures'. At the interface a lone Co vacancy's lowest route passes through antisites in r²SCAN+rVV10. Those weren't sought systematically beside the guest, so the guest's barrier may be too high, and its values don't compare with that vacancy's.", "r²SCAN+rVV10": -4.05, "rev-vdW-DF2": -3.48, "RPBE+D4": -4.59}, {"member": "the Co vacancy", "note": "For the Co vacancy, at the interface: in RPBE+D4, the program warns that its dispersion energy at its highest point along [-101] may not compare with other structures'. For the Co vacancy, at the interface: the final single point at its highest point along [-101] may be in another electronic state than the one that was relaxed, or differ by its mesh. Its largest force is 0.56 eV/Å. For the Co vacancy, in the perfect crystal: in RPBE+D4, the program warns that its dispersion energy at its highest point in any direction may not compare with other structures'.", "r²SCAN+rVV10": -1.24, "rev-vdW-DF2": -1.02, "RPBE+D4": -1.48}], "agreement": {"margin": 0.05, "all methods": {"on_each_member's_sign": {"agree": 5, "disagree": 0}, "on_each_pair's_order": {"agree": 8, "disagree": 0, "too_close_to_tell": 2}}, "rev-vdW-DF2 against r²SCAN+rVV10": {"on_each_member's_sign": {"agree": 5, "disagree": 0}, "on_each_pair's_order": {"agree": 8, "disagree": 0, "too_close_to_tell": 2}, "mean_difference": 0.384, "mean_absolute_difference_as_percent_of_the_mean_size": 16.2, "mean_absolute_difference_in_changes_between_members_as_percent_of_their_mean_size": 14.0}, "RPBE+D4 against r²SCAN+rVV10": {"on_each_member's_sign": {"agree": 5, "disagree": 0}, "on_each_pair's_order": {"agree": 9, "disagree": 0, "too_close_to_tell": 1}, "mean_difference": -0.274, "mean_absolute_difference_as_percent_of_the_mean_size": 11.5, "mean_absolute_difference_in_changes_between_members_as_percent_of_their_mean_size": 10.6}}}]}